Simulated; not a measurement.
{"material": "I4/mmm TiAl₃(101) on C2/c Y₂SiO₅(11-1)", "family": "metals on semiconductors and insulators", "design": {"substrate": "Y2SiO5", "film": "TiAl3", "fit": 1}, "method": "One abrupt interface between two stoichiometric slabs in vacuum, at 0 K, with the film strained to the substrate. Indices are on the axes of each space group's standard setting. Each crystal was relaxed beforehand in r²SCAN+rVV10 in VASP. The learned potential PET-MAD ranked its faces and endings, and with D3 chose the arrangement, and but for magnetic metals and some other magnets set the film's thinning and inner displacements and each slab's far face, which DFT holds as they are. r²SCAN+rVV10 in our DFT code (PAW, 480 eV, dipole correction) relaxed up to 6 Å on each side of the interface, and the same atoms of each slab alone, for up to three pairs of endings. The values are those of the pair with the highest work of separation less the cost of its two cuts, which is the potential's less what the bare slabs gain in DFT. Band edges are those of the unstrained bulk crystals in HSE06, plus any spin–orbit shift from r²SCAN in VASP, lined up by the atoms' potentials in each slab's middle, and followed to the interface along any field there.", "check_against_measurements": {"summary": "The barriers were compared with published measurements on 249 pairs, whatever face was measured and with a pair's two barriers related by its measured gap, and were 0.45 eV off for electrons and 0.53 for holes (root mean square), with the largest misses on wide gaps. Their differences between two substrates under one metal beat predicting none, though for electrons only narrowly without the gaps of over 5 eV, but those between two metals on one substrate didn't: they were 0.44 eV off against 0.38, though 70% of those measured at 0.2 eV or more had the right sign. The works were compared with those of 62 pairs, mostly from liquid drops on ceramics or glass and then raised by 28% (the median by which the solid metals' calculated surface energies exceed their liquids' measured surface tensions), and were 0.76 J/m² too high on average, most of all on nitrides, SiC and diamond, and their differences were worse than predicting none (1.04 against 0.54 J/m²). The dipole is unchecked. Where two metals' barriers were calculated to differ by 0.65 eV or more, the measured difference was typically a third of that, so a ranking of metals is the calculation's, and may not hold in real contacts. The 25 electron barriers that were calculated at 0.6 eV or less, with 1.5 eV or more for holes, were 0.5 eV too low on average. About a fifth of the library was added after this comparison: most of its magnets, ordered alloys and semimetals, every crystal of over 24 atoms, and those with Pr, Nd or a noble gas. Eleven electron barriers with those metals, seven of them Cr's, were then 0.77 eV off, or 0.43 without Cr on BN, which was 2.2 eV too low. Three more were stopped unfinished.", "properties": {"electron barrier": {"bar": "missed, with an error in a change of substrate of 0.63 eV, against a bar of 0.40 and 1.31 for predicting no change", "least_change_taken_as_resolved": "0.65 eV"}, "hole barrier": {"bar": "missed, with an error in a change of substrate of 0.80 eV, against a bar of 0.40 and 1.71 for predicting no change", "least_change_taken_as_resolved": "0.8 eV"}}, "failed": {"a barrier's change between two metals on one substrate": "an error of 0.44 eV, against a bar of 0.40 and 0.38 for predicting no change", "work of separation": "an error in a change of 1.04 J/m², against a bar of 0.45 and 0.54 for predicting no change"}}, "known_limit": "Against measurements of liquid metals on crystals with a gap, this method's works of separation did worse than predicting no change. They are those of ideal, clean faces, and can be many times the measured ones, above all on diamond, SiC and nitrides. Our DFT code often warns that a k-mesh, which is shifted off Γ, lacks the crystal's symmetry. For 107 bulk crystals with that warning, the HSE06 gaps were within 0.1 eV of VASP's. Its effect on the slabs is untested.", "warnings": ["Only those faces of Y₂SiO₅ that have small cells were tried, so it may have one of lower energy.", "Nothing tests how far the two crystals would react in time, or whether this interface could be grown. Other faces, endings or oxygen contents can give very different values."], "caution": "Some of these results are doubtful; see the notes after them.", "substrate": {"formula": "Y2SiO5", "space_group": "C2/c", "lattice_lengths_A": [14.412, 6.704, 10.377], "face": "(11-1)", "cells_in_the_ending": 1, "outer_planes_before_relaxing": "YO₂, YSiO₃ at 0.9 Å, Y₂O at 1.6 Å, O₂ at 2.1 Å (the cut goes through a plane of YO₃, and leaves it partly filled, with YO₂)", "on_the_relaxed_bare_face": "each element's outermost atom lies at a depth of 0.0 Å for O, 0.3 Å for Y and 1.0 Å for Si", "hse06_gap_eV": 6.56, "r2scan_rvv10_gap_without_spin_orbit_coupling_eV": 5.42, "spin_orbit_coupling_included": true, "bare_ionisation_energy_eV": 6.91, "bare_electron_affinity_eV": 0.35}, "film": {"formula": "TiAl3", "space_group": "I4/mmm", "lattice_lengths_A": [3.816, 3.816, 8.548], "face": "(101)", "cells_in_the_ending": 1, "outer_planes_before_relaxing": "Al, Al at 0.9 Å, Ti at 1.7 Å, Al at 2.6 Å", "on_the_relaxed_bare_face": "each element's outermost atom lies at a depth of 0.0 Å for Al and 1.5 Å for Ti", "note": "The lattice lengths are the unstrained crystal's, and the bare levels the strained film's.", "bare_work_function_eV": 4.22}, "fit": "4 cells of TiAl₃(101) on 1 of Y₂SiO₅(11-1), with [010] along [1-10], in 75.9 Å² and 192 atoms; the film is strained by +4.3% and +1.8% in the plane and −1.6% along its normal", "values": {"electron_barrier_eV": 1.96, "hole_barrier_eV": 4.6, "work_of_separation_J_per_m2": 1.45, "shortest_distance_across_A": 1.77, "interface_dipole_eV": 1.91}, "standard_errors": {"work_of_separation_J_per_m2": 0.01, "electron_barrier_eV": 0.21, "hole_barrier_eV": 0.21, "interface_dipole_eV": 0.29, "shortest_distance_across_A": 0.06}, "definitions": {"electron_barrier_eV": "The substrate's conduction edge less the Fermi level.", "hole_barrier_eV": "The Fermi level less the substrate's valence edge.", "work_of_separation_J_per_m2": "The energy to part the interface into two relaxed slabs, with the film still strained.", "shortest_distance_across_A": "The shortest distance between an atom of the substrate and one of the film.", "interface_dipole_eV": "How far joining raises the film's levels against the substrate's, from where a common vacuum level puts them.", "standard_errors": "Rough allowances for tied endings, a field in a slab, charge in r²SCAN's bands or a semimetal's gap on the k-mesh. They aren't statistical, and leave out the method's own error."}, "search": ["the learned potential PET-MAD, with D3's dispersion, relaxed 32 placings of 2 pairs of endings, and has a work of separation of 1.51 J/m² for this one", "Y₂SiO₅ ends, before relaxing and in one cell of its face, in YO₂, YSiO₃ at 0.9 Å, Y₂O at 1.6 Å, O₂ at 2.1 Å (the cut goes through a plane of YO₃, and leaves it partly filled, with YO₂)", "TiAl₃ ends, before relaxing and in one cell of its face, in Al, Al at 0.9 Å, Ti at 1.7 Å, Al at 2.6 Å"], "other_endings": ["in the same DFT with TiAl₃ ending in Al, Ti at 0.9 Å, Al at 1.7 Å, Al at 2.6 Å, which ranks 0.03 J/m² behind: electron barrier 1.55 eV, hole barrier 5.01 eV, dipole +2.50 eV and work of separation 1.42 J/m², with a bare work function of 4.39 eV for TiAl₃ and Ti–O nearest across (its joined cell's furthest atom, of Al, moved 0.54 Å)", "another pair of endings ties with the first, in this ranking or in the potential's alone, so its values could have come first"], "bonding": "shortest distance across 1.77 Å (Al–O, the film's atom first); contacts within 1.17 times their covalent radii and 0.7 Å of both atoms' shortest: Al–O 4.0 per nm² at 1.77–1.91 Å, Al–Y 4.0 per nm² at 3.09–3.57 Å, Ti–Y 1.3 per nm² at 3.51 Å", "structure": {"cell_A": [[7.948, 0.0, 0.0], [-0.104, 9.545, 0.0], [0.0, 0.0, 50.4]], "symbols": "O O Y O O Y O Si O Y Y O O O Si O O Si O O O Y Y O Si O Y O O Y O O O O Y O O Y O Si O Y Y O O O Si O O Si O O O Y Y O Si O Y O O Y O O O O Y O O Y O Si O Y Y O O O Si O O Si O O O Y Y O Si O Y O O Y O O O O Y O O Y O Si O Y Y O O O Si O O Si O O O Y Y O Si O Y O O Y O O Al Ti Al Al Al Ti Al Al Al Ti Al Al Al Ti Al Al Al Ti Al Al Al Ti Al Al Al Ti Al Al Al Ti Al Al Al Ti Al Al Al Ti Al Al Al Ti Al Al Al Ti Al Al Al Ti Al Al Al Ti Al Al Al Ti Al Al Al Ti Al Al", "substrate_atoms": 128, "positions_from_the_learned_potential_A": [[3.55, 8.67, 7.24], [0.92, 3.66, 7.41], [4.08, 6.62, 7.56], [0.16, 1.09, 8.34], [2.62, 1.52, 8.01], [1.41, 8.83, 8.1], [5.45, 4.92, 8.03], [1.23, 2.33, 8.26], [2.19, 6.56, 8.44], [4.39, 0.55, 8.81], [0.46, 5.21, 8.87], [7.53, 7.51, 8.87], [4.87, 7.45, 9.39], [5.33, 2.5, 9.38], [5.3, 4.13, 9.43], [1.17, 2.96, 9.8], [2.55, 8.98, 9.94], [6.35, 7.93, 9.92], [6.09, 9.52, 10.15], [6.7, 4.43, 10.29], [4.0, 4.66, 10.28], [3.17, 6.75, 10.79], [7.22, 1.97, 10.7], [1.36, 5.56, 10.96], [2.29, 0.06, 11.42], [6.56, 7.28, 11.4], [2.39, 3.55, 11.54], [0.72, 0.31, 11.59], [3.17, 1.41, 11.59], [7.48, 5.4, 12.21], [2.82, 8.43, 12.35], [0.4, 3.33, 12.47], [6.28, 1.48, 12.71], [3.73, 5.92, 12.87], [7.01, 8.9, 12.95], [3.51, 3.38, 13.55], [5.94, 4.47, 13.56], [4.28, 1.24, 13.58], [0.18, 7.06, 13.66], [4.36, 4.74, 13.8], [5.17, 8.8, 14.16], [7.34, 2.8, 14.35], [3.34, 7.6, 14.41], [2.6, 0.2, 14.71], [7.85, 0.33, 14.88], [0.32, 4.82, 15.06], [0.21, 6.44, 15.17], [4.05, 5.29, 15.31], [5.45, 1.88, 15.43], [1.34, 0.72, 15.57], [1.23, 2.35, 15.68], [1.64, 6.84, 15.87], [6.89, 6.97, 16.03], [6.05, 9.11, 16.33], [2.15, 4.36, 16.39], [4.22, 7.9, 16.58], [5.13, 2.43, 16.95], [1.37, 0.11, 17.08], [5.22, 5.93, 17.16], [3.56, 2.69, 17.19], [5.99, 3.79, 17.19], [2.38, 7.8, 17.79], [5.77, 1.24, 17.87], [3.21, 5.69, 18.04], [1.16, 3.86, 18.3], [6.56, 8.31, 18.46], [2.0, 1.74, 18.54], [6.33, 5.76, 19.14], [0.82, 6.86, 19.15], [7.1, 3.62, 19.17], [3.01, 9.44, 19.25], [7.19, 7.12, 19.39], [0.16, 1.64, 19.75], [2.22, 5.19, 19.94], [6.28, 0.44, 20.0], [5.43, 2.58, 20.3], [2.73, 2.71, 20.47], [3.15, 7.2, 20.65], [3.04, 8.83, 20.76], [6.87, 7.67, 20.9], [0.33, 4.26, 21.02], [4.17, 3.11, 21.16], [4.06, 4.73, 21.27], [4.47, 9.22, 21.46], [1.77, 9.35, 21.62], [1.03, 1.95, 21.93], [4.98, 6.75, 21.98], [7.15, 0.74, 22.17], [0.01, 4.81, 22.54], [4.19, 2.49, 22.67], [0.1, 8.31, 22.75], [6.39, 5.07, 22.78], [0.87, 6.17, 22.78], [5.31, 0.65, 23.38], [0.65, 3.63, 23.46], [6.04, 8.07, 23.63], [4.0, 6.21, 23.92], [1.49, 1.07, 24.02], [4.88, 4.12, 24.1], [1.2, 8.09, 24.8], [3.64, 9.23, 24.73], [1.97, 5.92, 24.74], [5.94, 2.29, 24.87], [2.06, 9.46, 24.93], [3.0, 3.93, 25.3], [5.03, 7.58, 25.59], [1.15, 2.75, 25.55], [0.39, 4.89, 26.16], [5.65, 4.97, 26.16], [6.18, 0.05, 26.18], [6.01, 1.66, 26.37], [1.83, 0.51, 26.43], [3.18, 6.41, 26.54], [7.02, 5.46, 26.94], [6.87, 7.07, 26.89], [7.43, 2.11, 27.04], [4.75, 2.12, 27.28], [3.83, 4.26, 27.34], [-0.03, 8.98, 27.41], [2.16, 2.95, 27.75], [2.94, 7.17, 27.99], [6.99, 4.89, 28.5], [3.15, 0.85, 28.24], [1.46, 7.66, 28.25], [3.98, 8.41, 27.87], [0.4, 2.98, 28.89], [3.35, 5.87, 28.95], [0.95, 0.79, 29.01], [4.95, 6.45, 43.16], [4.91, 9.34, 42.42], [6.93, 7.35, 41.65], [7.0, 0.48, 40.69], [4.93, 8.06, 39.91], [6.94, 6.05, 39.04], [6.92, 8.79, 38.19], [4.95, 6.81, 37.34], [5.02, 0.05, 36.49], [6.94, 7.57, 35.66], [7.02, 0.79, 34.77], [4.94, 8.32, 33.99], [6.97, 6.32, 33.11], [6.87, 9.04, 32.29], [5.01, 7.08, 31.46], [5.14, 0.69, 30.66], [3.01, 1.68, 43.16], [2.98, 4.57, 42.42], [5.0, 2.57, 41.65], [4.96, 5.26, 40.69], [2.99, 3.29, 39.91], [5.01, 1.28, 39.04], [4.98, 4.02, 38.19], [3.02, 2.03, 37.34], [2.98, 4.82, 36.49], [4.98, 2.8, 35.64], [4.96, 5.56, 34.77], [2.98, 3.58, 33.91], [4.96, 1.57, 33.15], [5.02, 4.3, 32.25], [3.05, 2.41, 31.31], [3.02, 5.23, 30.61], [0.97, 6.45, 43.16], [0.94, 9.34, 42.42], [2.96, 7.35, 41.65], [3.03, 0.48, 40.69], [0.95, 8.06, 39.91], [2.97, 6.05, 39.04], [2.94, 8.79, 38.19], [0.98, 6.81, 37.34], [1.05, 0.05, 36.49], [2.95, 7.56, 35.64], [3.02, 0.77, 34.8], [0.97, 8.32, 33.95], [2.95, 6.34, 33.05], [3.01, 9.06, 32.25], [0.92, 7.12, 31.35], [1.02, 0.28, 30.71], [6.99, 1.68, 43.16], [6.95, 4.57, 42.42], [1.02, 2.57, 41.65], [0.99, 5.26, 40.69], [6.97, 3.29, 39.91], [1.04, 1.28, 39.04], [1.01, 4.02, 38.19], [6.99, 2.03, 37.34], [6.96, 4.82, 36.49], [1.03, 2.79, 35.65], [1.0, 5.54, 34.76], [6.99, 3.6, 33.97], [1.09, 1.55, 33.09], [0.95, 4.31, 32.12], [6.98, 2.34, 31.58], [6.85, 5.31, 30.37]], "relaxed_positions_A": [[3.55, 8.67, 7.24], [0.92, 3.66, 7.41], [4.08, 6.62, 7.56], [0.16, 1.09, 8.34], [2.62, 1.52, 8.01], [1.41, 8.83, 8.1], [5.45, 4.92, 8.03], [1.23, 2.33, 8.26], [2.19, 6.56, 8.44], [4.39, 0.55, 8.81], [0.46, 5.21, 8.87], [7.53, 7.51, 8.87], [4.87, 7.45, 9.39], [5.33, 2.5, 9.38], [5.3, 4.13, 9.43], [1.17, 2.96, 9.8], [2.55, 8.98, 9.94], [6.35, 7.93, 9.92], [6.09, 9.52, 10.15], [6.7, 4.43, 10.29], [4.0, 4.66, 10.28], [3.17, 6.75, 10.79], [7.22, 1.97, 10.7], [1.36, 5.56, 10.96], [2.29, 0.06, 11.42], [6.56, 7.28, 11.4], [2.39, 3.55, 11.54], [0.72, 0.31, 11.59], [3.17, 1.41, 11.59], [7.48, 5.4, 12.21], [2.82, 8.43, 12.35], [0.4, 3.33, 12.47], [6.28, 1.48, 12.71], [3.73, 5.92, 12.87], [7.01, 8.9, 12.95], [3.51, 3.38, 13.55], [5.94, 4.47, 13.56], [4.28, 1.24, 13.58], [0.18, 7.06, 13.66], [4.36, 4.74, 13.8], [5.17, 8.8, 14.16], [7.34, 2.8, 14.35], [3.34, 7.6, 14.41], [2.6, 0.2, 14.71], [7.85, 0.33, 14.88], [0.32, 4.82, 15.06], [0.21, 6.44, 15.17], [4.05, 5.29, 15.31], [5.45, 1.88, 15.43], [1.34, 0.72, 15.57], [1.23, 2.35, 15.68], [1.64, 6.84, 15.87], [6.89, 6.97, 16.03], [6.05, 9.11, 16.33], [2.15, 4.36, 16.39], [4.22, 7.9, 16.58], [5.13, 2.43, 16.95], [1.37, 0.11, 17.08], [5.22, 5.93, 17.16], [3.56, 2.69, 17.19], [5.99, 3.79, 17.19], [2.38, 7.8, 17.79], [5.77, 1.24, 17.87], [3.21, 5.69, 18.04], [1.16, 3.86, 18.3], [6.56, 8.31, 18.46], [2.0, 1.74, 18.54], [6.33, 5.76, 19.14], [0.82, 6.86, 19.15], [7.1, 3.62, 19.17], [3.01, 9.44, 19.25], [7.19, 7.12, 19.39], [0.16, 1.64, 19.75], [2.22, 5.19, 19.94], [6.28, 0.44, 20.0], [5.43, 2.58, 20.3], [2.73, 2.71, 20.47], [3.15, 7.2, 20.65], [3.04, 8.83, 20.76], [6.87, 7.67, 20.9], [0.33, 4.26, 21.02], [4.17, 3.11, 21.16], [4.06, 4.73, 21.27], [4.47, 9.22, 21.46], [1.77, 9.35, 21.62], [1.03, 1.95, 21.93], [4.98, 6.75, 21.98], [7.15, 0.74, 22.17], [0.01, 4.81, 22.54], [4.19, 2.49, 22.67], [0.1, 8.31, 22.75], [6.39, 5.07, 22.78], [0.87, 6.17, 22.78], [5.31, 0.65, 23.38], [0.65, 3.63, 23.46], [6.04, 8.07, 23.63], [4.0, 6.21, 23.9], [1.49, 1.09, 24.0], [4.88, 4.13, 24.13], [1.25, 8.08, 24.71], [3.64, 9.28, 24.76], [1.97, 5.91, 24.74], [5.99, 2.29, 24.84], [2.05, 9.47, 24.93], [3.0, 3.92, 25.29], [5.02, 7.6, 25.6], [1.12, 2.75, 25.58], [0.39, 4.9, 26.15], [5.65, 4.96, 26.18], [6.21, 0.06, 26.15], [6.01, 1.66, 26.34], [1.76, 0.51, 26.42], [3.19, 6.39, 26.52], [7.03, 5.48, 26.93], [6.88, 7.09, 26.85], [7.39, 2.14, 27.08], [4.7, 2.1, 27.19], [3.82, 4.23, 27.36], [-0.11, 9.0, 27.53], [2.13, 2.95, 27.73], [2.96, 7.17, 27.95], [7.04, 4.96, 28.52], [3.13, 0.81, 28.2], [1.49, 7.74, 28.17], [4.02, 8.39, 27.81], [0.38, 3.02, 28.92], [3.3, 5.87, 28.92], [0.98, 0.83, 29.05], [4.98, 6.41, 43.21], [4.95, 9.31, 42.46], [6.97, 7.31, 41.69], [7.04, 0.45, 40.73], [4.96, 8.03, 39.95], [6.98, 6.02, 39.08], [6.95, 8.76, 38.23], [4.99, 6.77, 37.38], [5.06, 0.01, 36.53], [6.97, 7.54, 35.68], [7.04, 0.79, 34.8], [4.98, 8.33, 34.0], [7.0, 6.32, 33.11], [6.87, 9.05, 32.25], [5.04, 7.1, 31.45], [5.12, 0.89, 30.68], [3.05, 1.64, 43.21], [3.01, 4.53, 42.46], [5.03, 2.54, 41.69], [5.0, 5.22, 40.73], [3.03, 3.26, 39.95], [5.04, 1.25, 39.08], [5.02, 3.98, 38.23], [3.05, 2.0, 37.38], [3.02, 4.79, 36.53], [5.02, 2.78, 35.67], [5.0, 5.55, 34.79], [3.03, 3.6, 33.94], [4.99, 1.57, 33.18], [5.07, 4.31, 32.2], [3.03, 2.44, 31.37], [3.01, 5.33, 30.61], [1.01, 6.41, 43.21], [0.97, 9.31, 42.46], [2.99, 7.31, 41.69], [3.06, 0.45, 40.73], [0.99, 8.03, 39.95], [3.01, 6.02, 39.08], [2.98, 8.76, 38.23], [1.01, 6.77, 37.38], [1.08, 0.01, 36.53], [2.99, 7.54, 35.66], [3.07, 0.76, 34.84], [0.99, 8.32, 33.95], [3.0, 6.34, 33.08], [3.06, 9.09, 32.24], [0.99, 7.16, 31.38], [1.06, 0.33, 30.75], [7.02, 1.64, 43.21], [6.99, 4.53, 42.46], [1.06, 2.54, 41.69], [1.03, 5.22, 40.73], [7.0, 3.26, 39.95], [1.07, 1.25, 39.08], [1.04, 3.98, 38.23], [7.03, 2.0, 37.38], [6.99, 4.79, 36.53], [1.07, 2.77, 35.68], [1.03, 5.54, 34.79], [7.01, 3.63, 34.01], [1.14, 1.54, 33.15], [0.98, 4.32, 32.13], [7.06, 2.32, 31.66], [6.95, 5.48, 30.36]], "largest_force_eV_per_A": 0.053}, "notes_on_the_results": {"warnings": ["Y₂SiO₅'s bare levels, and so the dipole, are those of its partly filled plane, and may be far from a real surface's. So may the line-up, where the crystals hardly bond."]}, "run_times": ["structure search with the learned potential PET-MAD and D3 (192 atoms): 481 s on 16 vCPUs (AMD EPYC).", "r²SCAN+rVV10 potentials and edges of a bulk crystal in our DFT code (32 atoms): 22 s on 16 vCPUs (Intel Xeon).", "HSE06 band edges of a bulk crystal in our DFT code (32 atoms): 7 s on 60 vCPUs (AMD EPYC).", "r²SCAN+rVV10 relaxation of a slab in our DFT code, 5 runs (64 to 192 atoms): 30 to 966 s each on 16 vCPUs (AMD EPYC, Intel Xeon).", "r²SCAN+rVV10 single point of a slab in our DFT code, 5 runs (64 to 192 atoms): 36 to 366 s each on 16 vCPUs (AMD EPYC, Intel Xeon)."]}